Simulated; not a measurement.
{"property": "ideal shear strength", "host": "TiN", "host_structure": "rock-salt", "load": "shear on (1 1 1) along [1 -1 0]", "series": ["Ideal strengths of rock-salt TiN", "The ideal strength of rock-salt crystals in shear on (1 1 1) along [1 -1 0]"], "definition": "The crystal's (1 1 1) planes, whose normal is z, are sheared evenly towards [1 -1 0], which is x, with its atoms and the other five stresses relaxed. The ideal strength is the first peak of the true stress against the engineering strain, along a path that keeps the cell's periodicity and the symmetry that the load leaves. It is an upper bound for a crystal with no defects, and real ones usually fail far below it.", "method": "r²SCAN, PBEsol and RPBE each relaxed the crystal and followed its own path, in VASP 6.6.1 (a patched build), in a cell of 2 atoms with 8,000 k-points and Methfessel–Paxton smearing of 0.2 eV. All values are from plane waves to 600 eV and the PAW datasets Ti_sv_GW and N_GW_new. Stresses were corrected for the basis's Pulay stress. An optimiser of ours relaxed whatever the load's symmetry leaves free, until what was left should change the stress by about 1% or 0.02 GPa, though a point, even the peak, can be some 6% high where the crystal is about to give way. The highest point was then nudged, within that symmetry, and relaxed again more tightly. A fall of under 2% or 0.12 GPa isn't counted as a peak. The peak is the highest calculated point, so its strain can be off by half a step, and its stress can be about 2% low. The runs had no spin, and at the highest stress a start from parallel moments found no lower state. r²SCAN's path was tested near its highest stress, and further back if it was unstable there. The test took the phonons by finite displacements (Phonopy), at the 16 wavevectors of a supercell of 32 atoms with 192 k-points, and long waves in every direction from the elastic constants under that stress. It misses instabilities at other wavevectors, and any that has healed by that strain. Wavevectors are in the conventional cell's reciprocal vectors. There is no spin–orbit coupling, zero-point motion or temperature.", "known_errors": "On the cases calculated so far, the main method missed its check against published measurements, most of them taken from abstracts or at second hand: a crystal's lowest limit in shear differed from the stress at an indenter's first pop-in by 38% (1.9 GPa) at the median of 22 crystals, and was the higher in 12, and the order was right in 83% of the pairs whose measurements differ by over 30%. In a sample of cases, a finer k-mesh with less smearing moved most peaks by under 1%, but several metals' by up to 7%. Where a curve pauses, the mesh can also decide whether that pause counts as the first peak, and so change the value severalfold. Single points in a second code, our DFT code, on the same structures gave most peak stresses within 2%, and all over 1 GPa within 6%. A metal's first slope is less certain than its peak. ", "peak_stress_GPa": {"r2SCAN": 34.6, "PBEsol": 36.1, "RPBE": 29.1}, "agreement": "The methods span 7 GPa, or 21% of their mean size.", "strain_at_the_peak_percent": {"r2SCAN": 24.5, "PBEsol": 24.5, "RPBE": 24.5}, "how_the_path_ends": {"r2SCAN, PBEsol and RPBE": "The stress passes through a smooth peak."}, "earlier_instability": "In r²SCAN the path becomes unstable at about 17.7% strain and 31.0 GPa, which is 89% of its highest stress, by a soft phonon at q = (0.5, 0.5, 0). Beyond that the crystal would leave this path. It may fail there, or turn into a less symmetric form that carries more, which wasn't followed.", "peak_stress_over_modulus_under_this_load_r2SCAN": 0.155, "unstrained_crystal": {"space_group": "Fm-3m (225)", "conventional_cell_to_which_the_indices_refer": {"r2SCAN": {"a_ang": 4.231}, "PBEsol": {"a_ang": 4.204}, "RPBE": {"a_ang": 4.273}}, "modulus_under_this_load_from_the_elastic_constants_r2SCAN_GPa": 223, "the_same_from_a_parabola_through_the_path's_first_three_points_r2SCAN_GPa": 226, "structure_r2SCAN": {"cell_ang": [[-1.496, -0.864, 2.443], [1.496, -0.864, 2.443], [0.0, 1.727, 2.443]], "atoms_ang": ["Ti 0.000 0.000 0.000", "N 0.000 0.000 3.664"]}}, "path_r2SCAN": {"columns": ["strain_percent", "stress_GPa", "energy_meV_per_atom", "volume_change_percent", "strain_along_z_percent", "the_Ti–N_bond_that_stretches_most_ang"], "rows": ["0.0 | 0.0 | 0.0 | 0.0 | 0.0 | 2.116", "1.4 | 3.12 | 1.3 | 0.0 | 0.0 | 2.127", "3.5 | 7.64 | 8.0 | 0.1 | 0.1 | 2.144", "7.0 | 14.6 | 31.1 | 0.4 | 0.5 | 2.175", "10.5 | 21.1 | 68.1 | 1.0 | 1.1 | 2.209", "14.0 | 26.6 | 117.6 | 1.7 | 1.9 | 2.245", "17.5 | 30.9 | 177.1 | 2.6 | 2.9 | 2.285", "21.0 | 33.6 | 243.0 | 3.6 | 4.1 | 2.329", "24.5 | 34.6 | 311.2 | 5.0 | 5.4 | 2.384", "28.0 | 33.9 | 378.5 | 6.5 | 6.9 | 2.444"]}, "tests_of_stability_r2SCAN": {"columns": ["strain_percent", "lowest_phonon", "stiffness_of_the_softest_long_wave_GPa"], "rows": ["14.0 | 1.86 THz at q = (0.5, 0, 0.5) | 112.6", "17.5 | 0.51 THz at q = (0.5, 0.5, 0) | 84.2", "21.0 | 3.27i THz at q = (1, 0, 0) | 44.5"]}, "path_PBEsol_strain_percent_and_stress_GPa": "0.0 0.0; 1.4 3.18; 3.5 7.81; 7.0 15.0; 10.5 21.6; 14.0 27.3; 17.5 31.8; 21.0 34.8; 24.5 36.1; 28.0 36.0; 31.5 34.1", "path_RPBE_strain_percent_and_stress_GPa": "0.0 0.0; 1.4 2.72; 3.5 6.68; 7.0 12.8; 10.5 18.4; 14.0 23.2; 17.5 26.7; 21.0 28.7; 24.5 29.1; 28.0 28.2", "at_the_highest_stress_r2SCAN": {"space_group": "P-1 (2)", "stresses_xx_yy_zz_yz_xz_xy_GPa_tension_positive": [-0.02, 0.0, 0.0, 0.0, 34.6, -0.02], "bonds_in_the_cell_with_their_lengths_unstrained_and_here_ang": ["2 Ti–N: 2.12 to 2.38", "2 Ti–N: 2.12 to 2.12", "2 Ti–N: 2.12 to 1.99"], "structure": {"cell_ang": [[-0.894, -0.755, 2.575], [2.124, -0.755, 2.575], [0.566, 1.802, 2.575]], "atoms_ang": ["Ti 0.000 0.000 0.000", "N 0.898 0.146 3.863"]}}, "run_times": ["r²SCAN relaxation of the crystal, in VASP (2 atoms): 165 s on 16 vCPUs (AMD EPYC).", "r²SCAN relaxations along the path, in VASP, 3 runs (2 atoms): 1,129 to 1,556 s each on 16 vCPUs (AMD EPYC).", "r²SCAN single point at the peak, and a trial of moments, in VASP (2 atoms): 1,045 s on 16 vCPUs (Intel Xeon).", "r²SCAN phonons and stiffness of the unstrained crystal, in VASP (32 atoms): 1,745 s on 32 vCPUs (AMD EPYC).", "r²SCAN phonons and stiffness of the strained crystal, in VASP, 3 runs (32 atoms): 8,573 to 13,493 s each on 32 vCPUs (AMD EPYC, Intel Xeon).", "PBEsol relaxation of the crystal, in VASP (2 atoms): 27 s on 16 vCPUs (AMD EPYC).", "PBEsol relaxations along the path, in VASP, 2 runs (2 atoms): 931 to 1,217 s each on 16 vCPUs (AMD EPYC).", "RPBE relaxation of the crystal, in VASP (2 atoms): 20 s on 16 vCPUs (AMD EPYC).", "RPBE relaxations along the path, in VASP, 2 runs (2 atoms): 961 to 1,336 s each on 16 vCPUs (AMD EPYC)."]}